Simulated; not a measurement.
{"material": "I4₁/amd WB(001) on P4₂/nmc HfO₂(001)", "family": "metals on semiconductors and insulators", "design": {"substrate": "HfO2 P4_2/nmc", "film": "WB", "fit": 1}, "method": "One abrupt interface between two stoichiometric slabs in vacuum, at 0 K, with the film strained to the substrate. Indices are on the axes of each space group's standard setting. Each crystal was relaxed beforehand in r²SCAN+rVV10 in VASP. The learned potential PET-MAD ranked its faces and endings, and with D3 chose the arrangement, and but for magnetic metals and some other magnets set the film's thinning and inner displacements and each slab's far face, which DFT holds as they are. r²SCAN+rVV10 in our DFT code (PAW, 480 eV, dipole correction) relaxed up to 6 Å on each side of the interface, and the same atoms of each slab alone, for up to three pairs of endings. The values are those of the pair with the highest work of separation less the cost of its two cuts, which is the potential's less what the bare slabs gain in DFT. Band edges are those of the unstrained bulk crystals in HSE06, plus any spin–orbit shift from r²SCAN in VASP, lined up by the atoms' potentials in each slab's middle, and followed to the interface along any field there.", "check_against_measurements": {"summary": "The barriers were compared with published measurements on 249 pairs, whatever face was measured and with a pair's two barriers related by its measured gap, and were 0.45 eV off for electrons and 0.53 for holes (root mean square), with the largest misses on wide gaps. Their differences between two substrates under one metal beat predicting none, though for electrons only narrowly without the gaps of over 5 eV, but those between two metals on one substrate didn't: they were 0.44 eV off against 0.38, though 70% of those measured at 0.2 eV or more had the right sign. The works were compared with those of 62 pairs, mostly from liquid drops on ceramics or glass and then raised by 28% (the median by which the solid metals' calculated surface energies exceed their liquids' measured surface tensions), and were 0.76 J/m² too high on average, most of all on nitrides, SiC and diamond, and their differences were worse than predicting none (1.04 against 0.54 J/m²). The dipole is unchecked. Where two metals' barriers were calculated to differ by 0.65 eV or more, the measured difference was typically a third of that, so a ranking of metals is the calculation's, and may not hold in real contacts. The 25 electron barriers that were calculated at 0.6 eV or less, with 1.5 eV or more for holes, were 0.5 eV too low on average. About a fifth of the library was added after this comparison: most of its magnets, ordered alloys and semimetals, every crystal of over 24 atoms, and those with Pr, Nd or a noble gas. Eleven electron barriers with those metals, seven of them Cr's, were then 0.77 eV off, or 0.43 without Cr on BN, which was 2.2 eV too low. Three more were stopped unfinished.", "properties": {"electron barrier": {"bar": "missed, with an error in a change of substrate of 0.63 eV, against a bar of 0.40 and 1.31 for predicting no change", "least_change_taken_as_resolved": "0.65 eV"}, "hole barrier": {"bar": "missed, with an error in a change of substrate of 0.80 eV, against a bar of 0.40 and 1.71 for predicting no change", "least_change_taken_as_resolved": "0.8 eV"}}, "failed": {"a barrier's change between two metals on one substrate": "an error of 0.44 eV, against a bar of 0.40 and 0.38 for predicting no change", "work of separation": "an error in a change of 1.04 J/m², against a bar of 0.45 and 0.54 for predicting no change"}}, "known_limit": "Against measurements of liquid metals on crystals with a gap, this method's works of separation did worse than predicting no change. They are those of ideal, clean faces, and can be many times the measured ones, above all on diamond, SiC and nitrides.", "warnings": ["Nothing tests how far the two crystals would react in time, or whether this interface could be grown. Other faces, endings or oxygen contents can give very different values."], "caution": "Some of these results are doubtful; see the notes after them.", "substrate": {"formula": "HfO2", "space_group": "P4_2/nmc", "lattice_lengths_A": [3.564, 3.564, 5.152], "face": "(001)", "cells_in_the_ending": 1, "outer_planes_before_relaxing": "O, Hf at 1.0 Å, O at 2.1 Å, O at 2.6 Å", "on_the_relaxed_bare_face": "each element's outermost atom lies at a depth of 0.0 Å for O and 0.9 Å for Hf", "hse06_gap_eV": 6.3, "r2scan_rvv10_gap_without_spin_orbit_coupling_eV": 5.16, "spin_orbit_coupling_included": true, "bare_ionisation_energy_eV": 9.05, "bare_electron_affinity_eV": 2.75}, "film": {"formula": "WB", "space_group": "I4_1/amd", "lattice_lengths_A": [3.123, 3.123, 16.836], "face": "(001)", "cells_in_the_ending": 1, "outer_planes_before_relaxing": "B, W at 0.7 Å, W at 2.5 Å", "on_the_relaxed_bare_face": "each element's outermost atom lies at a depth of 0.0 Å for B and 0.4 Å for W", "note": "The lattice lengths are the unstrained crystal's, and the bare levels the strained film's.", "bare_work_function_eV": 4.65}, "fit": "5 cells of WB(001) on 4 of HfO₂(001), with [2-10] along [100], in 50.8 Å² and 144 atoms; the film is strained by +2.1% and +2.1% in the plane and −1.4% along its normal", "values": {"electron_barrier_eV": 1.63, "hole_barrier_eV": 4.68, "work_of_separation_J_per_m2": 2.1, "shortest_distance_across_A": 2.09, "interface_dipole_eV": 0.27}, "standard_errors": {}, "definitions": {"electron_barrier_eV": "The substrate's conduction edge less the Fermi level.", "hole_barrier_eV": "The Fermi level less the substrate's valence edge.", "work_of_separation_J_per_m2": "The energy to part the interface into two relaxed slabs, with the film still strained.", "shortest_distance_across_A": "The shortest distance between an atom of the substrate and one of the film.", "interface_dipole_eV": "How far joining raises the film's levels against the substrate's, from where a common vacuum level puts them."}, "search": ["the learned potential PET-MAD, with D3's dispersion, relaxed 32 placings, and has a work of separation of 1.71 J/m² for this one", "HfO₂ ends, before relaxing and in one cell of its face, in O, Hf at 1.0 Å, O at 2.1 Å, O at 2.6 Å", "WB ends, before relaxing and in one cell of its face, in B, W at 0.7 Å, W at 2.5 Å"], "other_endings": [], "bonding": "shortest distance across 2.09 Å (W–O, the film's atom first); contacts within 1.17 times their covalent radii and 0.7 Å of both atoms' shortest: W–O 9.8 per nm² at 2.09–2.38 Å, B–Hf 7.9 per nm² at 2.46–2.80 Å", "structure": {"cell_A": [[7.128, 0.0, 0.0], [0.0, 7.128, 0.0], [0.0, 0.0, 43.2]], "symbols": "O Hf O O Hf O O Hf O O Hf O O Hf O O Hf O O Hf O O Hf O O Hf O O Hf O O Hf O O Hf O O Hf O O Hf O O Hf O O Hf O O Hf O O Hf O O Hf O O Hf O O Hf O O Hf O O Hf O O Hf O O Hf O O Hf O O Hf O O Hf O B W W B B W W B B W W B B W W B B W W B B W W B B W W B B W W B B W W B B W W B B W W B B W W B B W W B B W W B B W W B", "substrate_atoms": 84, "positions_from_the_learned_potential_A": [[1.76, 0.01, 6.55], [1.76, 1.79, 7.5], [7.11, 1.79, 8.43], [1.76, 0.01, 9.16], [7.1, 0.0, 10.13], [7.12, 1.78, 11.13], [1.78, 0.0, 11.73], [1.78, 1.78, 12.74], [0.0, 1.78, 13.78], [1.78, 0.0, 14.28], [0.0, 0.0, 15.32], [0.0, 1.78, 16.36], [1.78, 0.0, 16.86], [1.78, 1.78, 17.9], [0.01, 1.79, 18.97], [1.8, 0.02, 19.37], [0.08, 0.01, 20.43], [6.93, 1.7, 21.55], [1.72, 0.01, 22.05], [1.06, 1.81, 23.21], [6.57, 3.0, 23.89], [1.76, 3.57, 6.55], [1.76, 5.35, 7.5], [7.11, 5.36, 8.43], [1.76, 3.57, 9.16], [7.1, 3.56, 10.13], [7.12, 5.35, 11.13], [1.78, 3.56, 11.73], [1.78, 5.35, 12.74], [0.0, 5.35, 13.78], [1.78, 3.56, 14.28], [0.0, 3.56, 15.32], [0.0, 5.35, 16.36], [1.78, 3.56, 16.86], [1.78, 5.35, 17.9], [0.01, 5.39, 18.96], [1.76, 3.61, 19.62], [7.05, 3.6, 20.53], [6.81, 5.46, 21.48], [1.65, 3.59, 22.29], [2.32, 5.33, 23.18], [0.53, 5.66, 23.92], [5.32, 0.01, 6.55], [5.32, 1.79, 7.5], [3.54, 1.79, 8.43], [5.33, 0.01, 9.16], [3.54, 0.0, 10.13], [3.56, 1.78, 11.13], [5.35, 0.0, 11.73], [5.35, 1.78, 12.74], [3.56, 1.78, 13.78], [5.35, 0.0, 14.28], [3.56, 0.0, 15.32], [3.56, 1.78, 16.36], [5.35, 0.0, 16.86], [5.35, 1.78, 17.9], [3.55, 1.86, 18.96], [5.32, 0.04, 19.6], [3.47, 0.04, 20.46], [3.75, 1.73, 21.49], [5.27, 0.03, 23.62], [4.75, 2.04, 23.3], [2.87, 1.55, 23.93], [5.32, 3.57, 6.55], [5.32, 5.35, 7.5], [3.54, 5.36, 8.43], [5.33, 3.57, 9.16], [3.54, 3.56, 10.13], [3.56, 5.35, 11.13], [5.35, 3.56, 11.73], [5.35, 5.35, 12.74], [3.56, 5.35, 13.78], [5.35, 3.56, 14.28], [3.56, 3.56, 15.32], [3.56, 5.35, 16.36], [5.35, 3.56, 16.86], [5.35, 5.35, 17.9], [3.57, 5.33, 18.97], [5.37, 3.58, 19.38], [3.66, 3.58, 20.46], [3.65, 5.47, 21.57], [5.29, 3.59, 21.9], [5.78, 5.15, 23.28], [3.96, 4.19, 23.88], [0.28, 0.75, 36.65], [2.41, 1.46, 36.17], [0.28, 0.75, 34.38], [0.99, 5.74, 33.76], [1.7, 0.04, 32.67], [3.84, 0.75, 32.0], [1.7, 0.04, 30.24], [6.69, 6.46, 29.57], [0.98, 5.74, 28.5], [3.12, 6.44, 27.84], [0.93, 5.73, 25.96], [3.09, 6.42, 25.6], [4.55, 2.17, 36.65], [6.69, 2.89, 36.17], [4.55, 2.18, 34.38], [5.27, 0.04, 33.76], [5.98, 1.46, 32.67], [0.99, 2.17, 32.0], [5.98, 1.45, 30.25], [3.83, 0.74, 29.57], [5.26, 0.03, 28.48], [0.28, 0.75, 27.84], [5.26, 0.03, 25.92], [0.31, 0.77, 25.61], [5.98, 5.03, 36.65], [0.99, 5.74, 36.17], [5.98, 5.03, 34.38], [6.69, 2.89, 33.76], [0.28, 4.31, 32.67], [2.41, 5.03, 32.0], [0.28, 4.32, 30.25], [5.26, 3.6, 29.6], [6.69, 2.88, 28.52], [1.7, 3.6, 27.86], [6.71, 2.89, 25.98], [1.7, 3.6, 25.65], [3.13, 6.45, 36.65], [5.27, 0.04, 36.17], [3.13, 6.45, 34.38], [3.84, 4.31, 33.76], [4.55, 5.74, 32.67], [6.69, 6.45, 32.0], [4.55, 5.75, 30.25], [2.41, 5.03, 29.57], [3.83, 4.31, 28.52], [5.97, 5.02, 27.9], [3.82, 4.31, 25.97], [5.93, 5.03, 25.76], [1.7, 3.6, 36.65], [3.84, 4.31, 36.17], [1.7, 3.6, 34.38], [2.41, 1.46, 33.76], [3.13, 2.89, 32.67], [5.27, 3.6, 32.0], [3.12, 2.88, 30.25], [0.99, 2.17, 29.57], [2.41, 1.46, 28.5], [4.56, 2.17, 27.9], [2.47, 1.46, 25.96], [4.6, 2.16, 25.77]], "relaxed_positions_A": [[1.76, 0.01, 6.55], [1.76, 1.79, 7.5], [7.11, 1.79, 8.43], [1.76, 0.01, 9.16], [7.1, 0.0, 10.13], [7.12, 1.78, 11.13], [1.78, 0.0, 11.73], [1.78, 1.78, 12.74], [0.0, 1.78, 13.78], [1.78, 0.0, 14.28], [0.0, 0.0, 15.32], [0.0, 1.78, 16.36], [1.78, 0.0, 16.86], [1.78, 1.78, 17.9], [0.01, 1.73, 18.92], [1.82, 0.01, 19.36], [0.09, -0.0, 20.42], [6.92, 1.7, 21.51], [1.71, 0.01, 22.01], [1.02, 1.8, 23.2], [6.54, 2.98, 23.88], [1.76, 3.57, 6.55], [1.76, 5.35, 7.5], [7.11, 5.36, 8.43], [1.76, 3.57, 9.16], [7.1, 3.56, 10.13], [7.12, 5.35, 11.13], [1.78, 3.56, 11.73], [1.78, 5.35, 12.74], [0.0, 5.35, 13.78], [1.78, 3.56, 14.28], [0.0, 3.56, 15.32], [0.0, 5.35, 16.36], [1.78, 3.56, 16.86], [1.78, 5.35, 17.9], [0.01, 5.41, 18.92], [1.74, 3.59, 19.58], [7.05, 3.6, 20.58], [6.8, 5.46, 21.47], [1.62, 3.58, 22.26], [2.31, 5.3, 23.17], [0.55, 5.68, 23.9], [5.32, 0.01, 6.55], [5.32, 1.79, 7.5], [3.54, 1.79, 8.43], [5.33, 0.01, 9.16], [3.54, 0.0, 10.13], [3.56, 1.78, 11.13], [5.35, 0.0, 11.73], [5.35, 1.78, 12.74], [3.56, 1.78, 13.78], [5.35, 0.0, 14.28], [3.56, 0.0, 15.32], [3.56, 1.78, 16.36], [5.35, 0.0, 16.86], [5.35, 1.78, 17.9], [3.55, 1.86, 18.92], [5.3, 0.02, 19.59], [3.46, 0.05, 20.49], [3.73, 1.75, 21.48], [5.25, 0.05, 23.56], [4.71, 2.06, 23.32], [2.81, 1.56, 23.9], [5.32, 3.57, 6.55], [5.32, 5.35, 7.5], [3.54, 5.36, 8.43], [5.33, 3.57, 9.16], [3.54, 3.56, 10.13], [3.56, 5.35, 11.13], [5.35, 3.56, 11.73], [5.35, 5.35, 12.74], [3.56, 5.35, 13.78], [5.35, 3.56, 14.28], [3.56, 3.56, 15.32], [3.56, 5.35, 16.36], [5.35, 3.56, 16.86], [5.35, 5.35, 17.9], [3.57, 5.29, 18.93], [5.4, 3.57, 19.37], [3.67, 3.58, 20.46], [3.62, 5.45, 21.52], [5.27, 3.59, 21.9], [5.79, 5.17, 23.31], [3.96, 4.21, 23.87], [0.26, 0.76, 36.64], [2.4, 1.47, 36.17], [0.26, 0.76, 34.37], [0.97, 5.74, 33.76], [1.69, 0.04, 32.67], [3.83, 0.75, 31.99], [1.69, 0.04, 30.24], [6.68, 6.46, 29.56], [0.97, 5.75, 28.49], [3.1, 6.44, 27.84], [0.93, 5.74, 25.95], [3.09, 6.44, 25.6], [4.54, 2.18, 36.64], [6.68, 2.9, 36.17], [4.54, 2.18, 34.37], [5.25, 0.04, 33.76], [5.96, 1.47, 32.67], [0.97, 2.18, 31.99], [5.97, 1.46, 30.25], [3.82, 0.75, 29.56], [5.25, 0.04, 28.48], [0.27, 0.77, 27.84], [5.25, 0.04, 25.93], [0.28, 0.77, 25.61], [5.96, 5.03, 36.64], [0.97, 5.75, 36.17], [5.96, 5.03, 34.37], [6.68, 2.89, 33.76], [0.26, 4.32, 32.67], [2.4, 5.03, 31.99], [0.27, 4.32, 30.25], [5.25, 3.61, 29.59], [6.68, 2.89, 28.5], [1.69, 3.61, 27.87], [6.68, 2.9, 25.97], [1.68, 3.61, 25.66], [3.11, 6.46, 36.64], [5.25, 0.04, 36.17], [3.11, 6.46, 34.37], [3.83, 4.32, 33.76], [4.54, 5.74, 32.67], [6.68, 6.46, 31.99], [4.53, 5.75, 30.25], [2.4, 5.03, 29.57], [3.82, 4.32, 28.5], [5.96, 5.03, 27.9], [3.82, 4.31, 25.97], [5.93, 5.04, 25.76], [1.69, 3.61, 36.64], [3.83, 4.32, 36.17], [1.69, 3.61, 34.37], [2.4, 1.47, 33.76], [3.11, 2.89, 32.67], [5.25, 3.61, 31.99], [3.11, 2.89, 30.25], [0.97, 2.18, 29.57], [2.4, 1.47, 28.49], [4.54, 2.18, 27.9], [2.44, 1.47, 25.96], [4.57, 2.17, 25.77]], "largest_force_eV_per_A": 0.055}, "notes_on_the_results": {"warnings": ["The joined cell has rearranged, moving an atom of O in HfO₂ by 1.6 Å, and another search could end elsewhere.", "The crystals have begun to react or mix, and the values include that. These atoms have lost at least half of their shortest bonds to their own crystal, and are bonded to the other: 1 O of HfO₂ (from Hf to W)."]}, "run_times": ["structure search with the learned potential PET-MAD and D3 (144 atoms): 355 s on 16 vCPUs (AMD EPYC).", "r²SCAN+rVV10 potentials and edges of a bulk crystal in our DFT code (6 atoms): 4 s on 16 vCPUs (AMD EPYC).", "HSE06 band edges of a bulk crystal in our DFT code (6 atoms): 7 s on 16 vCPUs (AMD EPYC).", "r²SCAN+rVV10 relaxation of a slab in our DFT code, 3 runs (60 to 144 atoms): 62 to 350 s each on 16 vCPUs (AMD EPYC, Intel Xeon).", "r²SCAN+rVV10 single point of a slab in our DFT code (144 atoms): 217 s on 60 vCPUs (AMD EPYC).", "r²SCAN+rVV10 single point of a slab in our DFT code, 2 runs (60 to 84 atoms): 63 to 159 s each on 16 vCPUs (AMD EPYC)."]}